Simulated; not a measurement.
{"formula": "LuYV2O8", "space_group": "I-4m2", "property": "band gap", "method": {"name": "HSE06, without phonons or spin–orbit coupling, but for the values that name the coupling", "program": "dft"}, "values": {"band_gap_eV": 4.48, "gap_type": "direct", "valence_top_at": "Γ", "conduction_bottom_at": "Γ", "least_direct_gap_eV": 4.48, "band_gap_with_spin_orbit_eV": 4.48}, "structure": {"cell": {"a": 7.072, "c": 6.25}, "sites": [["Lu", "2a", 0, 0, 0], ["Y", "2c", 0, 0.5, 0.25], ["V", "2b", 0, 0, 0.5], ["V", "2d", 0, 0.5, 0.75], ["O", "8i", 0.1839, 0, 0.6763], ["O", "8i", 0.313, 0, 0.0772]], "relaxed_in": "r²SCAN", "starting_structure": "a guess, made by putting other elements into another crystal's structure, and relaxing or resizing it with learned potentials"}, "ground_state": {"method": "r²SCAN", "program": "dft", "energy_above_hull_meV_per_atom": 2, "band_gap_eV": 3.33, "magnetic_order": "none"}, "notes_on_the_results": {"notes": ["Spin–orbit coupling doesn't change the gap in r²SCAN on this structure, and so is taken not to change HSE06's."], "on_the_method": {"known_error": "In our tests on 35 oxides of early transition metals to which it gave over 4 eV, HSE06's gap was always wider than the measured one, mostly an edge of absorption, by 1.0 eV on average."}}, "run_times": {"this_property": ["HSE06 single point (12 atoms, 32 k-points): 7 s on 16 vCPUs (AMD EPYC).", "r²SCAN+SOC single point with band energies (12 atoms, 4×4×4 k-mesh, with a search for the band edges over many further k-points): 12 s on 16 vCPUs (AMD EPYC).", "Together these used 5.1 vCPU-minutes.", "Of these, the runs added for a study of the band edges with spin–orbit coupling (methods run: r²SCAN+SOC) used 3.2 vCPU-minutes.", "A calculation may also rest on runs that weren't added for it."]}}